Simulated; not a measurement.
{"formula": "Ra2AsI", "space_group": "R-3m", "property": "effective masses", "method": {"name": "r²SCAN+rVV10 without spin–orbit coupling or phonons, as the bare bands' conductivity masses, averaged over each edge's carriers at 300 K", "program": "The DFT code and BoltzTraP2 26.3.1"}, "notes": ["A carrier's mass is the harmonic mean over directions.", "The distance to the next band is the least at one k-point, among the states within 0.1 eV of the edge.", "Spin–orbit coupling on its heavy atoms can change the masses markedly.", "Coordinates of k are in the reciprocal axes of the conventional cell.", "The remaining notes are on the crystal's structure and ground state.", "Nearly all the compounds of Ra from which the hull is built are copies of like elements' compounds, so a missing competing phase is likelier than usual.", "The gap in r²SCAN+rVV10 is typically 20 to 30% too narrow, by our tests.", "With spin–orbit coupling a gap in r²SCAN+rVV10 is usually too narrow, so it needn't be nearer the real one than the gap without."], "caution": "Some of these results are doubtful; see the notes after them.", "values": {"electron_mass_mₑ": 0.46, "electron_masses_by_direction_mₑ": {"in the ab plane": 0.46, "along c": 0.45}, "electron_density_of_states_mass_mₑ": 1.1, "effective_density_of_conduction_states_at_300_K_per_cm3": 2.9e+19, "conduction_bottom_at": "zone-boundary point k = (0, 0.5, 1)", "distance_to_the_next_conduction_band_eV": 1.7, "hole_mass_mₑ": 7.0, "hole_masses_by_direction_mₑ": {"in the ab plane": 5.5, "along c": 15}, "hole_density_of_states_mass_mₑ": 14, "effective_density_of_valence_states_at_300_K_per_cm3": 1.4e+21, "valence_top_at": "zone-boundary point k = (0, 0.5, 1)", "distance_to_the_next_valence_band_eV": 0.0}, "structure": {"cell": {"a": 4.948, "c": 25.495}, "sites": [["Ra", "6c", 0, 0, 0.2648], ["As", "3a", 0, 0, 0], ["I", "3b", 0, 0, 0.5]], "relaxed_in": "r²SCAN+rVV10", "starting_structure": "a guess, made by putting other elements into another crystal's structure, with its cell estimated from like compounds, by learned potentials and a fit to DFT's volumes"}, "ground_state": {"method": "r²SCAN+rVV10", "program": "dft", "energy_above_hull_meV_per_atom": 0, "magnetic_order": "none"}, "notes_on_the_results": {"on_the_method": {"known_error": "We have no test on bands as narrow as its holes', whose masses depend strongly on the functional, and whose real carriers often hop as small polarons, while in our tests the electrons' masses of 12 semiconductors were 8% off HSE06's."}}, "run_times": {"this_property": ["r²SCAN+rVV10 single point with band energies, 2 runs (4 atoms, 50 k-points): 32 s (bands at 42 k-points) and 36 s (bands at 70 k-points) on 4 vCPUs (Intel Xeon).", "r²SCAN+rVV10 single point with band energies, 4 runs (4 atoms, 50 k-points): from 13 s (bands at 235 k-points) to 25 s (bands at 320 k-points) on 16 vCPUs (Intel Xeon), summing to 75 s.", "BoltzTraP2, band interpolation and Boltzmann transport (4 atoms, 3 bands, 578 irreducible k-points): 19 s on 4 vCPUs (AMD EPYC).", "Together these used 26 vCPU-minutes."]}}